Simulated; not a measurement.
{"formula": "AgInGeTe4", "space_group": "I-4", "property": "effective masses", "method": {"name": "r²SCAN+rVV10 without spin–orbit coupling or phonons, as the bare bands' conductivity masses, averaged over each edge's carriers at 300 K", "program": "The DFT code and BoltzTraP2 26.3.1", "known_error": "In our tests against HSE06 with spin–orbit coupling, r²SCAN's mean masses were 8% off for the electrons of 12 semiconductors and 13% off for the holes of nine, which were mostly too light."}, "notes": ["A carrier's mass is the harmonic mean over directions.", "The distance to the next band is the least at one k-point, among the states within 0.1 eV of the edge.", "Spin–orbit coupling on its heavy atoms can change the masses markedly.", "Spin–orbit coupling splits a degenerate valence top, and can make the holes' density-of-states mass lighter.", "Coordinates of k are in the reciprocal axes of the conventional cell.", "The remaining notes are on the crystal's structure and ground state.", "r²SCAN+rVV10 puts Cu's and Ag's filled d levels too high, so such a compound's gap is typically 0.6 to 1.1 eV too narrow, and can close.", "With spin–orbit coupling a gap in r²SCAN+rVV10 is usually too narrow, so it needn't be nearer the real one than the gap without."], "structure": {"cell": {"a": 6.145, "c": 11.901}, "sites": [["Ag", "2a", 0, 0, 0], ["In", "2c", 0, 0.5, 0.25], ["Ge", "2b", 0, 0, 0.5], ["Te", "8g", 0.2054, 0.2677, 0.6329]], "relaxed_in": "r²SCAN+rVV10", "starting_structure": "a guess, made by putting other elements into another crystal's structure, and relaxing or resizing it with learned potentials"}, "values": {"electron_mass_mₑ": 0.56, "electron_masses_by_direction_mₑ": {"in the ab plane": 0.67, "along c": 0.43}, "electron_density_of_states_mass_mₑ": 0.55, "effective_density_of_conduction_states_at_300_K_per_cm3": 1e+19, "conduction_bottom_at": "zone-boundary point k = (0, 0, 1)", "distance_to_the_next_conduction_band_eV": 0.42, "hole_mass_mₑ": 0.51, "hole_masses_by_direction_mₑ": {"in the ab plane": 0.49, "along c": 0.55}, "hole_density_of_states_mass_mₑ": 1.3, "effective_density_of_valence_states_at_300_K_per_cm3": 3.9e+19, "valence_top_at": "Γ", "distance_to_the_next_valence_band_eV": 0.0}, "ground_state": {"method": "r²SCAN+rVV10", "program": "dft", "energy_above_hull_meV_per_atom": 0, "magnetic_order": "none"}, "notes_on_the_results": {"notes": ["Two bands meet at the valence top."]}, "run_times": {"this_property": ["r²SCAN+rVV10 single point with band energies, 2 runs (7 atoms, 5×5×5 k-mesh): 12 s (bands at 1 k-point) and 18 s (bands at 39 k-points) on 4 vCPUs (AMD EPYC).", "r²SCAN+rVV10 single point with band energies, 5 runs (7 atoms, 5×5×5 k-mesh): from 15 s (bands at 320 k-points) to 22 s (bands at 269 k-points) on 16 vCPUs (AMD EPYC), summing to 92 s.", "BoltzTraP2, band interpolation and Boltzmann transport (7 atoms, 5 bands, 798 irreducible k-points): 22 s on 4 vCPUs (Intel Xeon).", "Together these used 28 vCPU-minutes."]}}